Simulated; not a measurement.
{"material": "R-3m Sr₃P₂O₈(01-12) on Pnma CaTiO₃(100)", "family": "junctions of semiconductors and insulators", "design": {"substrate": "CaTiO3", "film": "Sr3P2O8", "fit": 1}, "method": "One abrupt interface between two stoichiometric slabs in vacuum, at 0 K, with the film strained to the substrate. Indices are on the axes of each space group's standard setting. Each crystal was relaxed beforehand in r²SCAN+rVV10 in VASP. The learned potential PET-MAD ranked its faces and endings, and with D3 chose the arrangement, and but for magnetic metals and some other magnets set the film's thinning and inner displacements and each slab's far face, which DFT holds as they are. r²SCAN+rVV10 in our DFT code (PAW, 480 eV, dipole correction) relaxed up to 6 Å on each side of the interface, and the same atoms of each slab alone, for up to three pairs of endings. The values are those of the pair with the highest work of separation less the cost of its two cuts, which is the potential's less what the bare slabs gain in DFT. Band edges are those of the unstrained bulk crystals in HSE06, plus any spin–orbit shift from r²SCAN in VASP, lined up by the atoms' potentials in each slab's middle, and followed to the interface along any field there.", "check_against_measurements": {"summary": "The valence offsets were compared with published measurements on 103 pairs, whatever face was measured, and the conduction offsets on 40, many of them derived from measured gaps. They were 0.91 and 0.93 eV off (root mean square). Half of the valence offsets were within 0.38 eV, but 19 missed by over 1 eV, and the worst by 3.9 eV. Sorted afterwards, those with a face that is said to be made neutral by a partly filled plane, or with a warning of a field, did no better than predicting no change, and those with a gap of over 6 eV were about 1.2 eV off. The work and the dipole are unchecked. About a fifth of the library was added after this comparison: most of its magnets, ordered alloys and semimetals, every crystal of over 24 atoms, and those with Pr, Nd or a noble gas.", "properties": {"valence offset": {"bar": "missed, with a mean error in a change of 0.92 eV, against a bar of 0.35 and 1.76 for predicting no change", "least_change_taken_as_resolved": "0.95 eV"}, "conduction offset": {"bar": "missed, with a mean error in a change of 0.70 eV, against a bar of 0.35 and 1.42 for predicting no change", "least_change_taken_as_resolved": "0.95 eV"}}}, "known_limit": "Our DFT code often warns that a k-mesh, which is shifted off Γ, lacks the crystal's symmetry. For 107 bulk crystals with that warning, the HSE06 gaps were within 0.1 eV of VASP's. Its effect on the slabs is untested.", "warnings": ["Nothing tests how far the two crystals would react in time, or whether this interface could be grown. Other faces, endings or oxygen contents can give very different values."], "substrate": {"formula": "CaTiO3", "space_group": "Pnma", "lattice_lengths_A": [5.444, 7.62, 5.363], "face": "(100)", "cells_in_the_ending": 1, "outer_planes_before_relaxing": "O₂, CaTi₂O at 1.1 Å, CaO at 1.3 Å, O₂ at 2.3 Å", "on_the_relaxed_bare_face": "each element's outermost atom lies at a depth of 0.0 Å for O, 0.8 Å for Ca and 1.0 Å for Ti", "hse06_gap_eV": 3.93, "r2scan_rvv10_gap_without_spin_orbit_coupling_eV": 2.82, "spin_orbit_coupling_included": false, "bare_ionisation_energy_eV": 7.64, "bare_electron_affinity_eV": 3.71}, "film": {"formula": "Sr3P2O8", "space_group": "R-3m", "lattice_lengths_A": [5.363, 5.363, 19.742], "face": "(01-12)", "cells_in_the_ending": 1, "outer_planes_before_relaxing": "SrO, O at 0.4 Å, P at 1.1 Å, SrO₄ at 1.9 Å", "on_the_relaxed_bare_face": "each element's outermost atom lies at a depth of 0.0 Å for O, 0.5 Å for Sr and 1.1 Å for P", "note": "The lattice lengths are the unstrained crystal's, and the bare levels the strained film's.", "hse06_gap_eV": 7.53, "r2scan_rvv10_gap_without_spin_orbit_coupling_eV": 6.48, "spin_orbit_coupling_included": true, "bare_ionisation_energy_eV": 7.05, "bare_electron_affinity_eV": -0.48}, "fit": "1 cell of Sr₃P₂O₈(01-12) on 1 of CaTiO₃(100), with [2-1-10] along [001], in 40.9 Å² and 135 atoms; the film is strained by +4.8% and +0.0% in the plane and −1.3% along its normal", "values": {"valence_offset_eV": 0.25, "conduction_offset_eV": 3.85, "work_of_separation_J_per_m2": 1.3, "shortest_distance_across_A": 2.32, "interface_dipole_eV": -0.34, "alignment": "staggered (type II), with the lower conduction edge in CaTiO₃ and the higher valence edge in Sr₃P₂O₈"}, "standard_errors": {}, "definitions": {"valence_offset_eV": "The film's valence edge less the substrate's.", "conduction_offset_eV": "The film's conduction edge less the substrate's.", "work_of_separation_J_per_m2": "The energy to part the interface into two relaxed slabs, with the film still strained.", "shortest_distance_across_A": "The shortest distance between an atom of the substrate and one of the film.", "interface_dipole_eV": "How far joining raises the film's levels against the substrate's, from where a common vacuum level puts them."}, "search": ["the learned potential PET-MAD, with D3's dispersion, relaxed 32 placings, and has a work of separation of 1.39 J/m² for this one", "CaTiO₃ ends, before relaxing and in one cell of its face, in O₂, CaTi₂O at 1.1 Å, CaO at 1.3 Å, O₂ at 2.3 Å", "Sr₃P₂O₈ ends, before relaxing and in one cell of its face, in SrO, O at 0.4 Å, P at 1.1 Å, SrO₄ at 1.9 Å"], "other_endings": [], "bonding": "shortest distance across 2.32 Å (O–Ca, the film's atom first); contacts within 1.17 times their covalent radii and 0.7 Å of both atoms' shortest: O–Ca 4.9 per nm² at 2.32–2.36 Å, Sr–O 7.3 per nm² at 2.49–2.80 Å", "structure": {"cell_A": [[5.363, 0.0, 0.0], [0.0, 7.62, 0.0], [0.0, 0.0, 53.76]], "symbols": "O O Ca O Ti Ti O Ca O O O O Ca O Ti Ti O Ca O O O O Ca O Ti Ti O Ca O O O O Ca O Ti Ti O Ca O O O O Ca O Ti Ti O Ca O O O O Ca O Ti Ti O Ca O O O O Ca O Ti Ti O Ca O O O Sr O P O O Sr O O P O Sr O O Sr O P O O Sr O O P O Sr O O Sr O P O O Sr O O P O Sr O O Sr O P O O Sr O O P O Sr O O Sr O P O O Sr O O P O Sr O", "substrate_atoms": 70, "positions_from_the_learned_potential_A": [[3.66, 3.72, 6.93], [3.66, 0.1, 6.93], [2.69, 5.72, 7.69], [0.37, 1.91, 7.58], [5.13, 0.08, 7.88], [5.13, 3.74, 7.88], [5.29, 5.72, 7.81], [2.59, 1.91, 8.01], [1.65, 4.03, 8.95], [1.65, 7.4, 8.95], [4.33, 3.55, 9.5], [4.33, 0.26, 9.5], [0.03, 5.72, 10.34], [2.29, 1.91, 10.48], [2.6, 7.62, 10.54], [2.6, 3.82, 10.54], [3.08, 5.72, 10.64], [5.28, 1.91, 10.86], [1.12, 4.12, 11.71], [1.12, 7.31, 11.71], [3.8, 3.51, 12.15], [3.8, 0.3, 12.15], [2.64, 5.72, 13.07], [0.41, 1.9, 13.2], [0.0, 0.0, 13.29], [0.0, 3.81, 13.29], [4.95, 5.72, 13.39], [2.73, 1.9, 13.52], [1.56, 4.11, 14.44], [1.56, 7.32, 14.44], [4.24, 3.51, 14.87], [4.24, 0.3, 14.87], [0.04, 5.72, 15.79], [2.27, 1.9, 15.92], [2.68, 0.0, 16.02], [2.68, 3.81, 16.02], [3.09, 5.72, 16.12], [5.32, 1.9, 16.24], [1.12, 4.11, 17.16], [1.12, 7.32, 17.16], [3.8, 3.51, 17.6], [3.8, 0.3, 17.6], [2.64, 5.72, 18.51], [0.41, 1.9, 18.64], [0.0, 0.0, 18.74], [0.0, 3.81, 18.74], [4.95, 5.72, 18.84], [2.73, 1.9, 18.96], [1.54, 4.08, 19.85], [1.54, 7.34, 19.86], [4.23, 3.54, 20.35], [4.22, 0.26, 20.35], [0.03, 5.71, 21.13], [2.35, 1.9, 21.33], [2.72, 7.61, 21.52], [2.74, 3.8, 21.53], [3.04, 5.72, 21.58], [0.09, 1.9, 21.46], [0.96, 4.05, 22.39], [0.94, 7.37, 22.43], [3.51, 3.59, 23.23], [3.47, 0.22, 23.25], [2.67, 5.75, 24.2], [0.11, 1.92, 23.85], [5.34, 7.59, 23.95], [0.05, 3.83, 23.92], [4.93, 5.68, 24.16], [2.47, 1.87, 24.71], [1.32, 3.92, 25.19], [1.18, 7.55, 25.25], [2.96, 5.74, 46.83], [0.37, 6.32, 46.34], [2.52, 3.25, 46.31], [2.93, 4.62, 45.78], [4.49, 0.36, 45.01], [1.88, 0.31, 44.94], [0.63, 2.52, 44.79], [1.85, 4.98, 44.68], [4.33, 4.59, 45.05], [3.2, 0.53, 44.17], [3.19, 1.94, 43.53], [0.58, 6.55, 43.06], [3.27, 7.07, 43.04], [0.52, 3.68, 42.57], [3.23, 4.24, 42.54], [0.54, 1.19, 42.13], [0.54, 2.58, 41.48], [1.79, 5.92, 40.84], [4.64, 5.92, 40.84], [3.22, 0.52, 40.72], [4.64, 2.75, 40.59], [1.8, 2.75, 40.6], [0.53, 6.09, 39.95], [0.53, 7.49, 39.32], [3.22, 4.43, 39.0], [0.54, 4.98, 38.88], [3.21, 1.62, 38.41], [0.54, 2.16, 38.29], [3.22, 6.73, 37.97], [3.22, 0.51, 37.34], [4.48, 3.84, 36.69], [1.96, 3.84, 36.69], [0.54, 6.07, 36.57], [1.96, 0.67, 36.45], [4.48, 0.68, 36.45], [3.22, 4.02, 35.81], [3.22, 5.42, 35.17], [0.53, 2.36, 34.85], [3.22, 2.91, 34.73], [0.53, 7.17, 34.26], [3.22, 0.09, 34.14], [0.54, 4.65, 33.83], [0.54, 6.05, 33.19], [1.79, 1.77, 32.55], [4.64, 1.77, 32.55], [3.22, 4.0, 32.42], [4.64, 6.22, 32.3], [1.8, 6.23, 32.3], [0.53, 1.93, 31.66], [0.53, 3.32, 31.01], [3.2, 0.26, 30.64], [0.54, 0.82, 30.58], [3.21, 5.04, 30.13], [0.51, 5.58, 30.04], [3.26, 2.53, 29.65], [3.2, 3.94, 29.02], [4.5, 7.31, 28.4], [2.01, 7.45, 28.23], [0.42, 1.97, 28.34], [1.88, 4.11, 28.24], [4.49, 4.14, 28.18], [3.32, 7.48, 27.39], [3.5, 1.22, 26.68], [0.55, 5.69, 26.77], [3.36, 6.33, 26.38]], "relaxed_positions_A": [[3.66, 3.72, 6.93], [3.66, 0.1, 6.93], [2.69, 5.72, 7.69], [0.37, 1.91, 7.58], [5.13, 0.08, 7.88], [5.13, 3.74, 7.88], [5.29, 5.72, 7.81], [2.59, 1.91, 8.01], [1.65, 4.03, 8.95], [1.65, 7.4, 8.95], [4.33, 3.55, 9.5], [4.33, 0.26, 9.5], [0.03, 5.72, 10.34], [2.29, 1.91, 10.48], [2.6, 7.62, 10.54], [2.6, 3.82, 10.54], [3.08, 5.72, 10.64], [5.28, 1.91, 10.86], [1.12, 4.12, 11.71], [1.12, 7.31, 11.71], [3.8, 3.51, 12.15], [3.8, 0.3, 12.15], [2.64, 5.72, 13.07], [0.41, 1.9, 13.2], [0.0, 0.0, 13.29], [0.0, 3.81, 13.29], [4.95, 5.72, 13.39], [2.73, 1.9, 13.52], [1.56, 4.11, 14.44], [1.56, 7.32, 14.44], [4.24, 3.51, 14.87], [4.24, 0.3, 14.87], [0.04, 5.72, 15.79], [2.27, 1.9, 15.92], [2.68, 0.0, 16.02], [2.68, 3.81, 16.02], [3.09, 5.72, 16.12], [5.32, 1.9, 16.24], [1.12, 4.11, 17.16], [1.12, 7.32, 17.16], [3.8, 3.51, 17.6], [3.8, 0.3, 17.6], [2.64, 5.72, 18.51], [0.41, 1.9, 18.64], [0.0, 0.0, 18.74], [0.0, 3.81, 18.74], [4.95, 5.72, 18.84], [2.73, 1.9, 18.96], [1.55, 4.09, 19.85], [1.54, 7.34, 19.87], [4.23, 3.54, 20.35], [4.23, 0.27, 20.35], [0.04, 5.72, 21.13], [2.35, 1.9, 21.33], [2.72, 7.62, 21.52], [2.74, 3.8, 21.53], [3.05, 5.72, 21.58], [0.09, 1.9, 21.47], [0.97, 4.06, 22.4], [0.95, 7.36, 22.44], [3.51, 3.58, 23.24], [3.47, 0.23, 23.25], [2.66, 5.75, 24.19], [0.13, 1.91, 23.85], [5.34, 7.6, 23.95], [0.05, 3.83, 23.93], [4.93, 5.68, 24.15], [2.45, 1.87, 24.72], [1.32, 3.92, 25.2], [1.17, 7.55, 25.26], [2.96, 5.73, 46.84], [0.37, 6.32, 46.35], [2.51, 3.25, 46.32], [2.93, 4.61, 45.79], [4.49, 0.35, 45.02], [1.87, 0.31, 44.95], [0.63, 2.52, 44.8], [1.84, 4.97, 44.69], [4.33, 4.58, 45.07], [3.2, 0.52, 44.18], [3.18, 1.93, 43.54], [0.58, 6.55, 43.07], [3.26, 7.06, 43.05], [0.51, 3.67, 42.58], [3.23, 4.23, 42.55], [0.54, 1.18, 42.14], [0.53, 2.57, 41.49], [1.79, 5.91, 40.85], [4.63, 5.91, 40.85], [3.21, 0.51, 40.73], [4.64, 2.74, 40.6], [1.79, 2.74, 40.61], [0.53, 6.08, 39.96], [0.53, 7.48, 39.33], [3.21, 4.42, 39.01], [0.53, 4.97, 38.89], [3.21, 1.61, 38.42], [0.53, 2.15, 38.3], [3.21, 6.72, 37.98], [3.21, 0.5, 37.35], [4.47, 3.84, 36.7], [1.95, 3.84, 36.7], [0.53, 6.06, 36.58], [1.96, 0.67, 36.46], [4.47, 0.67, 36.46], [3.21, 4.01, 35.82], [3.21, 5.41, 35.18], [0.53, 2.35, 34.86], [3.21, 2.9, 34.74], [0.53, 7.16, 34.27], [3.21, 0.08, 34.15], [0.53, 4.65, 33.84], [0.53, 6.05, 33.2], [1.79, 1.77, 32.56], [4.63, 1.77, 32.56], [3.21, 3.99, 32.43], [4.64, 6.22, 32.31], [1.79, 6.22, 32.31], [0.53, 1.92, 31.67], [0.53, 3.31, 31.02], [3.2, 0.26, 30.64], [0.54, 0.82, 30.58], [3.21, 5.04, 30.14], [0.51, 5.58, 30.06], [3.25, 2.53, 29.65], [3.2, 3.94, 29.03], [4.5, 7.31, 28.39], [2.0, 7.43, 28.24], [0.42, 1.96, 28.35], [1.87, 4.11, 28.26], [4.48, 4.14, 28.18], [3.31, 7.48, 27.4], [3.49, 1.23, 26.69], [0.54, 5.69, 26.78], [3.36, 6.33, 26.37]], "largest_force_eV_per_A": 0.017}, "run_times": ["structure search with the learned potential PET-MAD and D3 (135 atoms): 520 s on 16 vCPUs (AMD EPYC).", "r²SCAN+rVV10 potentials and edges of a bulk crystal in our DFT code, 2 runs (13 to 20 atoms): 6 to 10 s each on 16 vCPUs (AMD EPYC).", "HSE06 band edges of a bulk crystal in our DFT code (20 atoms): 12 s on 60 vCPUs (AMD EPYC).", "HSE06 band edges of a bulk crystal in our DFT code (13 atoms): 11 s on 16 vCPUs (AMD EPYC).", "r²SCAN+rVV10 relaxation of a slab in our DFT code, 3 runs (65 to 135 atoms): 84 to 196 s each on 16 vCPUs (Intel Xeon).", "r²SCAN+rVV10 single point of a slab in our DFT code, 3 runs (65 to 135 atoms): 47 to 247 s each on 16 vCPUs (AMD EPYC, Intel Xeon)."]}